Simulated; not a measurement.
{"formula": "AuAlAt4", "space_group": "I-4", "property": "band gap", "method": {"name": "HSE06, without phonons or spin–orbit coupling, but for the values that name the coupling", "program": "dft", "known_error": "We have no test against measurement on compounds of Po or At, and in our tests on 56 of Tl, Pb or Bi, HSE06 without spin–orbit coupling missed the measured gap by 0.5 eV on average, and was usually too wide."}, "notes": ["The change that spin–orbit coupling makes to the gap is from HSE06 made self-consistent with it.", "The gap with the coupling is the one to compare with measurement.", "In our tests on 16 gaps under 4 eV, HSE06 with the coupling was 0.2 eV narrower than measured on average, and it can be 1 eV narrower in an ionic crystal.", "The remaining notes are on the crystal's structure and ground state.", "Nearly all the compounds of At from which the hull is built are copies of like elements' compounds, so a missing competing phase is likelier than usual.", "Spin–orbit coupling, left out unless a result names it, is strong in At. In our r²SCAN tests it raised four astatides' formation energies by 0.2 eV per At atom, lowered KAtF₄'s by as much, and narrowed the astatides' gaps by up to 0.9 eV."], "values": {"band_gap_eV": 2.28, "gap_type": "direct", "valence_top_at": "Γ", "conduction_bottom_at": "Γ", "least_direct_gap_eV": 2.28, "band_gap_with_spin_orbit_eV": 1.33, "least_direct_gap_with_spin_orbit_eV": 1.33}, "structure": {"cell": {"a": 6.367, "c": 11.904}, "sites": [["Au", "2a", 0, 0, 0], ["Al", "2c", 0, 0.5, 0.25], ["At", "8g", 0.2263, 0.2332, 0.3728]], "relaxed_in": "r²SCAN+rVV10", "starting_structure": "a guess, made by putting other elements into a structure that a learned potential had relaxed, and scaling its cell"}, "ground_state": {"method": "r²SCAN+rVV10", "program": "dft", "energy_above_hull_meV_per_atom": 54, "band_gap_eV": 1.79, "band_gap_with_spin_orbit_eV": 0.98, "magnetic_order": "none"}, "run_times": {"this_property": ["HSE06 single point, 2 runs (6 atoms): 27 s (16 k-points) and 47 s (4×4×4 k-mesh) on 16 vCPUs (Intel Xeon).", "HSE06+SOC single point (6 atoms, 16 k-points): 87 s on 16 vCPUs (Intel Xeon).", "Together these used 43 vCPU-minutes."]}}